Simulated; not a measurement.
{"formula": "RbPb2Cl5", "space_group": "P2_1/c", "property": "relaxed structure and ground state", "method": {"name": "rev-vdW-DF2", "program": "VASP 6.6.1", "in_general": "The crystal is relaxed with density functional theory in VASP, a plane-wave PAW code, using rev-vdW-DF2, a nonlocal van der Waals functional, with spin. DFT starts from a learned potential's guess (PET-MAD or PET-OMat) where that lies near the starting structure, and from the starting structure too where the guess goes far. A few collinear magnetic orders are tried wherever a moment survives, and the relaxation keeps the starting symmetry unless such an order lowers it. All this is at 0 K, for perfectly ordered crystals, without zero-point energy, spin–orbit coupling or a Hubbard U. VASP gives the energies, forces and stresses, and our own optimiser moves the atoms and the cell, with the stress corrected for the finite cutoff.", "caveats": ["Spin–orbit coupling, which is left out, may narrow this gap. In our tests on 186 insulators with lead, pooled over methods from PBE and r²SCAN to hybrids and G₀W₀, it took 0.3 eV off the gap in the median, and up to 1.4."]}, "values": {"volume_Å3_per_atom": 28.1, "density_g_per_cm3": 5.0, "formation_energy_eV_per_atom": -1.559, "band_gap_eV": 3.55, "least_direct_gap_eV": 3.69, "magnetic_order": "none"}, "structure": {"cell": {"a": 8.994, "b": 7.978, "c": 12.531, "beta": 90.2}, "sites": [["Rb", "4e", 0.0096, 0.0596, 0.3316], ["Pb", "4e", 0.2486, 0.5653, 0.4938], ["Pb", "4e", 0.4941, -0.0148, 0.6751], ["Cl", "4e", 0.0406, 0.1818, 0.0753], ["Cl", "4e", 0.2767, 0.1529, 0.8101], ["Cl", "4e", 0.2708, 0.6857, 0.7201], ["Cl", "4e", 0.2826, 0.5426, 0.9982], ["Cl", "4e", 0.4578, 0.1676, 0.0975]], "relaxed_in": "rev-vdW-DF2", "starting_structure": "a guess, made by putting other elements into another crystal's structure, and relaxing or resizing it with learned potentials", "before_relaxation": {"space_group": "P2_1/c", "cell": {"a": 9.014, "b": 8.106, "c": 12.666, "beta": 90.12}, "sites": [["Rb", "4e", 0.0114, 0.0579, 0.3317], ["Pb", "4e", 0.2475, 0.5637, 0.4949], ["Pb", "4e", 0.4895, 0.0015, 0.6751], ["Cl", "4e", 0.0392, 0.1801, 0.0738], ["Cl", "4e", 0.2688, 0.1462, 0.8108], ["Cl", "4e", 0.2717, 0.6862, 0.7178], ["Cl", "4e", 0.2874, 0.5456, 0.9974], ["Cl", "4e", 0.4582, 0.1634, 0.1008]]}}, "notes_on_the_results": {"notes": ["Relaxed RbPb₂Cl₅: space group P2_1/c, 32 atoms in the primitive cell, 28.10 Å³ per atom, 5.00 g/cm³", "Neighbours: Rb has 9 Cl at 3.26 to 3.70 Å. Pb1 has 7 Cl at 2.89 to 3.14 Å. Pb2 has 8 Cl at 2.92 to 3.36 Å. Cl1 has 2 Pb at 2.89 and 2.91 Å (105° apart) and 3 Rb (1 at 3.26, 1 at 3.37 and 1 at 3.70 Å). Cl2 has 3 Pb (1 at 2.90, 1 at 2.92 and 1 at 3.36 Å, the nearest two 104° apart) and 2 Rb at 3.33 and 3.55 Å. Cl3 and Cl4 have 3 Pb at 2.92 to 3.17 Å and 2 Rb at 3.30 to 3.39 Å. Cl5 has 4 Pb at 2.94 to 3.13 Å.", "Formation energy: −1.559 eV per atom, from bcc Rb (space group Im-3m), fcc Pb (space group Fm-3m) and Cl₂ molecules.", "Magnetism: no moments survive from a start with parallel spins.", "Band gap (rev-vdW-DF2): 3.55 eV, indirect, from Γ to a point near k = (0.05, 0.42, 0.36). The least direct gap is 3.69 eV, at a point near k = (0.1, 0.29, 0.2). Spin–orbit coupling, which is left out, may narrow this gap. In our tests on 186 insulators with lead, pooled over methods from PBE and r²SCAN to hybrids and G₀W₀, it took 0.3 eV off the gap in the median, and up to 1.4. Here k is in the reciprocal axes of the conventional cell."]}, "run_times": {"this_calculation": ["The learned potential PET-MAD, first guess at the structure, which DFT may not use (32 atoms): 14 s on 4 vCPUs (AMD EPYC).", "VASP, rev-vdW-DF2 single point (32 atoms, 8 k-points, spin-polarised, light settings): 4.6 min on 32 vCPUs (Intel Xeon).", "The learned potential PET-OMat, finite-difference Hessian to precondition DFT's relaxation, 2 runs (32 atoms): 13 to 17 s each on 4 vCPUs (AMD EPYC).", "VASP, rev-vdW-DF2 relaxation, 2 runs (32 atoms): 20 min (24 k-points, 3 steps) and 25 min (8 k-points, 6 steps) on 32 vCPUs (AMD EPYC).", "VASP, rev-vdW-DF2 single point with band energies (32 atoms, 12 k-points, bands at 168 k-points): 53 min on 32 vCPUs (AMD EPYC).", "Together these used 54 vCPU-hours."]}}